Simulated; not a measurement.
{"material": "Fm-3m Rh(100) on P6₃/mmc InGaO₃(11-20)", "family": "metals on semiconductors and insulators", "design": {"substrate": "InGaO3", "film": "Rh", "fit": 1}, "method": "One abrupt interface between two stoichiometric slabs in vacuum, at 0 K, with the film strained to the substrate. Indices are on the axes of each space group's standard setting. Each crystal was relaxed beforehand in r²SCAN+rVV10 in VASP. The learned potential PET-MAD ranked its faces and endings, and with D3 chose the arrangement, and but for magnetic metals and some other magnets set the film's thinning and inner displacements and each slab's far face, which DFT holds as they are. r²SCAN+rVV10 in our DFT code (PAW, 480 eV, dipole correction) relaxed up to 6 Å on each side of the interface, and the same atoms of each slab alone, for up to three pairs of endings. The values are those of the pair with the highest work of separation less the cost of its two cuts, which is the potential's less what the bare slabs gain in DFT. Band edges are those of the unstrained bulk crystals in HSE06, plus any spin–orbit shift from r²SCAN in VASP, lined up by the atoms' potentials in each slab's middle, and followed to the interface along any field there.", "check_against_measurements": {"summary": "The barriers were compared with published measurements on 249 pairs, whatever face was measured and with a pair's two barriers related by its measured gap, and were 0.45 eV off for electrons and 0.53 for holes (root mean square), with the largest misses on wide gaps. Their differences between two substrates under one metal beat predicting none, though for electrons only narrowly without the gaps of over 5 eV, but those between two metals on one substrate didn't: they were 0.44 eV off against 0.38, though 70% of those measured at 0.2 eV or more had the right sign. The works were compared with those of 62 pairs, mostly from liquid drops on ceramics or glass and then raised by 28% (the median by which the solid metals' calculated surface energies exceed their liquids' measured surface tensions), and were 0.76 J/m² too high on average, most of all on nitrides, SiC and diamond, and their differences were worse than predicting none (1.04 against 0.54 J/m²). The dipole is unchecked. Where two metals' barriers were calculated to differ by 0.65 eV or more, the measured difference was typically a third of that, so a ranking of metals is the calculation's, and may not hold in real contacts. The 25 electron barriers that were calculated at 0.6 eV or less, with 1.5 eV or more for holes, were 0.5 eV too low on average. About a fifth of the library was added after this comparison: most of its magnets, ordered alloys and semimetals, every crystal of over 24 atoms, and those with Pr, Nd or a noble gas. Eleven electron barriers with those metals, seven of them Cr's, were then 0.77 eV off, or 0.43 without Cr on BN, which was 2.2 eV too low. Three more were stopped unfinished.", "properties": {"electron barrier": {"bar": "missed, with an error in a change of substrate of 0.63 eV, against a bar of 0.40 and 1.31 for predicting no change", "least_change_taken_as_resolved": "0.65 eV"}, "hole barrier": {"bar": "missed, with an error in a change of substrate of 0.80 eV, against a bar of 0.40 and 1.71 for predicting no change", "least_change_taken_as_resolved": "0.8 eV"}}, "failed": {"a barrier's change between two metals on one substrate": "an error of 0.44 eV, against a bar of 0.40 and 0.38 for predicting no change", "work of separation": "an error in a change of 1.04 J/m², against a bar of 0.45 and 0.54 for predicting no change"}}, "known_limit": "Against measurements of liquid metals on crystals with a gap, this method's works of separation did worse than predicting no change. They are those of ideal, clean faces, and can be many times the measured ones, above all on diamond, SiC and nitrides.", "warnings": ["Nothing tests how far the two crystals would react in time, or whether this interface could be grown. Other faces, endings or oxygen contents can give very different values."], "caution": "Some of these results are doubtful; see the notes after them.", "substrate": {"formula": "InGaO3", "space_group": "P6_3/mmc", "lattice_lengths_A": [3.322, 3.322, 12.027], "face": "(11-20)", "cells_in_the_ending": 1, "outer_planes_before_relaxing": "In₂Ga₂O₆, In₂Ga₂O₆ at 1.7 Å", "on_the_relaxed_bare_face": "each element's outermost atom lies at a depth of 0.0 Å for O, 0.2 Å for In and 0.3 Å for Ga", "hse06_gap_eV": 3.3, "r2scan_rvv10_gap_without_spin_orbit_coupling_eV": 2.19, "spin_orbit_coupling_included": true, "bare_ionisation_energy_eV": 7.21, "bare_electron_affinity_eV": 3.92}, "film": {"formula": "Rh", "space_group": "Fm-3m", "lattice_lengths_A": [3.795, 3.795, 3.795], "face": "(100)", "cells_in_the_ending": 1, "outer_planes_before_relaxing": "Rh, Rh at 1.9 Å", "note": "The lattice lengths are the unstrained crystal's, and the bare levels the strained film's.", "bare_work_function_eV": 5.19}, "fit": "10 cells of Rh(100) on 1 of InGaO₃(11-20), with [01-3] along [1-100], in 69.2 Å² and 180 atoms; the film is strained by +0.2% and −4.1% in the plane and +1.8% along its normal", "values": {"electron_barrier_eV": 0.19, "hole_barrier_eV": 3.11, "work_of_separation_J_per_m2": 2.09, "shortest_distance_across_A": 2.13, "interface_dipole_eV": 1.09}, "standard_errors": {"electron_barrier_eV": 0.2, "hole_barrier_eV": 0.2, "interface_dipole_eV": 0.2}, "definitions": {"electron_barrier_eV": "The substrate's conduction edge less the Fermi level.", "hole_barrier_eV": "The Fermi level less the substrate's valence edge.", "work_of_separation_J_per_m2": "The energy to part the interface into two relaxed slabs, with the film still strained.", "shortest_distance_across_A": "The shortest distance between an atom of the substrate and one of the film.", "interface_dipole_eV": "How far joining raises the film's levels against the substrate's, from where a common vacuum level puts them.", "standard_errors": "Rough allowances for tied endings, a field in a slab, charge in r²SCAN's bands or a semimetal's gap on the k-mesh. They aren't statistical, and leave out the method's own error."}, "search": ["the learned potential PET-MAD, with D3's dispersion, relaxed 32 placings, and has a work of separation of 2.04 J/m² for this one", "InGaO₃ ends, before relaxing and in one cell of its face, in In₂Ga₂O₆, In₂Ga₂O₆ at 1.7 Å"], "other_endings": [], "bonding": "shortest distance across 2.13 Å (Rh–O, the film's atom first); contacts within 1.17 times their covalent radii and 0.7 Å of both atoms' shortest: Rh–O 11.6 per nm² at 2.13–2.27 Å, Rh–Ga 7.2 per nm² at 2.49–2.93 Å, Rh–In 5.8 per nm² at 2.57–2.64 Å", "structure": {"cell_A": [[5.753, 0.0, 0.0], [0.0, 12.027, 0.0], [0.0, 0.0, 44.8]], "symbols": "In In Ga Ga O O O O O O In In Ga Ga O O O O O O In In Ga Ga O O O O O O In In Ga Ga O O O O O O In In Ga Ga O O O O O O In In Ga Ga O O O O O O In In Ga Ga O O O O O O In In Ga Ga O O O O O O In In Ga Ga O O O O O O In In Ga Ga O O O O O O In In Ga Ga O O O O O O Rh Rh Rh Rh Rh Rh Rh Rh Rh Rh Rh Rh Rh Rh Rh Rh Rh Rh Rh Rh Rh Rh Rh Rh Rh Rh Rh Rh Rh Rh Rh Rh Rh Rh Rh Rh Rh Rh Rh Rh Rh Rh Rh Rh Rh Rh Rh Rh Rh Rh Rh Rh Rh Rh Rh Rh Rh Rh Rh Rh Rh Rh Rh Rh Rh Rh Rh Rh Rh Rh", "substrate_atoms": 110, "positions_from_the_learned_potential_A": [[5.73, 11.67, 7.5], [0.03, 5.65, 7.5], [4.19, 2.96, 7.57], [1.57, 8.97, 7.57], [0.24, 3.33, 7.4], [5.51, 9.35, 7.4], [4.14, 1.07, 7.34], [1.91, 10.85, 7.3], [1.61, 7.08, 7.34], [3.85, 4.84, 7.29], [2.87, 0.06, 8.92], [2.88, 6.08, 8.92], [1.09, 2.98, 9.03], [4.67, 9.0, 9.03], [2.98, 2.9, 9.04], [2.77, 8.91, 9.04], [0.97, 1.01, 8.94], [4.65, 10.97, 9.2], [4.79, 7.02, 8.94], [1.11, 4.96, 9.2], [5.74, 0.05, 10.71], [0.01, 6.07, 10.71], [3.88, 3.02, 10.72], [1.87, 9.03, 10.72], [0.05, 2.94, 10.66], [5.7, 8.95, 10.66], [3.82, 1.06, 10.71], [1.88, 10.99, 10.66], [1.93, 7.07, 10.71], [3.88, 4.97, 10.66], [2.88, 0.0, 12.35], [2.88, 6.01, 12.35], [0.96, 3.01, 12.35], [4.79, 9.02, 12.35], [2.88, 3.01, 12.35], [2.88, 9.02, 12.35], [0.96, 1.05, 12.35], [4.79, 10.98, 12.35], [4.79, 7.07, 12.35], [0.96, 4.96, 12.35], [5.75, 0.0, 14.01], [5.75, 6.01, 14.01], [3.84, 3.01, 14.01], [1.92, 9.02, 14.01], [5.75, 3.01, 14.01], [5.75, 9.02, 14.01], [3.84, 1.05, 14.01], [1.92, 10.98, 14.01], [1.92, 7.07, 14.01], [3.84, 4.96, 14.01], [2.88, 0.0, 15.67], [2.88, 6.01, 15.67], [0.96, 3.01, 15.67], [4.79, 9.02, 15.67], [2.88, 3.01, 15.67], [2.88, 9.02, 15.67], [0.96, 1.05, 15.67], [4.79, 10.98, 15.67], [4.79, 7.07, 15.67], [0.96, 4.96, 15.67], [5.75, 0.0, 17.33], [5.75, 6.01, 17.33], [3.84, 3.01, 17.33], [1.92, 9.02, 17.33], [5.75, 3.01, 17.33], [5.75, 9.02, 17.33], [3.84, 1.05, 17.33], [1.92, 10.98, 17.33], [1.92, 7.07, 17.33], [3.84, 4.96, 17.33], [2.88, 0.0, 18.99], [2.88, 6.01, 18.99], [0.96, 3.01, 18.99], [4.79, 9.02, 18.99], [2.88, 3.01, 18.99], [2.88, 9.02, 18.99], [0.96, 1.05, 18.99], [4.79, 10.98, 18.99], [4.79, 7.07, 18.99], [0.96, 4.96, 18.99], [5.75, 0.02, 20.61], [0.01, 6.01, 20.63], [3.85, 3.01, 20.61], [1.91, 9.04, 20.6], [0.02, 2.97, 20.68], [5.75, 9.03, 20.64], [3.84, 1.06, 20.65], [1.91, 11.0, 20.7], [1.91, 7.06, 20.65], [3.84, 4.97, 20.7], [2.86, 0.11, 22.36], [2.87, 6.08, 22.34], [0.96, 2.97, 22.32], [4.79, 9.0, 22.26], [2.85, 2.88, 22.25], [2.91, 8.99, 22.22], [0.91, 0.94, 22.41], [4.67, 11.02, 22.23], [4.83, 7.06, 22.36], [1.0, 4.97, 22.3], [5.75, 11.65, 23.88], [0.01, 5.92, 23.93], [3.84, 3.04, 23.85], [1.99, 9.04, 23.85], [5.7, 3.03, 23.87], [0.13, 9.34, 23.77], [3.53, 1.23, 24.29], [2.33, 10.89, 24.2], [1.94, 7.14, 23.98], [3.74, 4.92, 23.95], [1.25, 5.51, 37.51], [5.28, 4.91, 35.65], [3.55, 4.31, 33.73], [5.28, 4.91, 31.8], [3.55, 4.3, 29.89], [5.27, 4.89, 27.98], [3.53, 4.36, 26.02], [2.4, 7.92, 37.51], [0.68, 7.31, 35.65], [4.7, 6.72, 33.73], [0.68, 7.32, 31.8], [4.71, 6.73, 29.89], [0.68, 7.34, 27.98], [4.7, 6.72, 26.21], [4.7, 6.71, 37.51], [2.98, 6.11, 35.65], [1.25, 5.51, 33.73], [2.98, 6.12, 31.8], [1.24, 5.5, 29.89], [2.97, 6.11, 28.06], [1.24, 5.49, 26.21], [1.25, 11.52, 37.51], [5.28, 10.92, 35.65], [3.55, 10.32, 33.73], [5.28, 10.93, 31.8], [3.55, 10.33, 29.86], [5.27, 10.93, 27.89], [3.56, 10.29, 26.0], [3.55, 10.32, 37.51], [1.83, 9.72, 35.65], [0.1, 9.12, 33.73], [1.83, 9.72, 31.8], [0.1, 9.13, 29.87], [1.81, 9.69, 27.93], [0.08, 9.08, 25.98], [0.1, 9.12, 37.51], [4.13, 8.52, 35.65], [2.4, 7.92, 33.73], [4.13, 8.52, 31.8], [2.4, 7.93, 29.88], [4.1, 8.56, 27.92], [2.43, 7.84, 25.99], [2.4, 1.9, 37.51], [0.68, 1.3, 35.65], [4.7, 0.7, 33.73], [0.68, 1.3, 31.8], [4.71, 0.7, 29.87], [0.67, 1.28, 27.88], [4.67, 0.68, 26.01], [4.7, 0.7, 37.51], [2.98, 0.1, 35.65], [1.25, 11.53, 33.73], [2.98, 0.1, 31.8], [1.25, 11.53, 29.86], [2.99, 0.11, 27.99], [1.32, 11.54, 26.09], [3.55, 4.31, 37.51], [1.83, 3.71, 35.65], [0.1, 3.11, 33.73], [1.83, 3.71, 31.8], [0.1, 3.09, 29.86], [1.83, 3.65, 27.92], [0.12, 3.11, 25.95], [0.1, 3.1, 37.51], [4.13, 2.5, 35.65], [2.4, 1.91, 33.73], [4.13, 2.51, 31.8], [2.41, 1.9, 29.85], [4.14, 2.53, 27.92], [2.38, 1.91, 26.0]], "relaxed_positions_A": [[5.73, 11.67, 7.5], [0.03, 5.65, 7.5], [4.19, 2.96, 7.57], [1.57, 8.97, 7.57], [0.24, 3.33, 7.4], [5.51, 9.35, 7.4], [4.14, 1.07, 7.34], [1.91, 10.85, 7.3], [1.61, 7.08, 7.34], [3.85, 4.84, 7.29], [2.87, 0.06, 8.92], [2.88, 6.08, 8.92], [1.09, 2.98, 9.03], [4.67, 9.0, 9.03], [2.98, 2.9, 9.04], [2.77, 8.91, 9.04], [0.97, 1.01, 8.94], [4.65, 10.97, 9.2], [4.79, 7.02, 8.94], [1.11, 4.96, 9.2], [5.74, 0.05, 10.71], [0.01, 6.07, 10.71], [3.88, 3.02, 10.72], [1.87, 9.03, 10.72], [0.05, 2.94, 10.66], [5.7, 8.95, 10.66], [3.82, 1.06, 10.71], [1.88, 10.99, 10.66], [1.93, 7.07, 10.71], [3.88, 4.97, 10.66], [2.88, 0.0, 12.35], [2.88, 6.01, 12.35], [0.96, 3.01, 12.35], [4.79, 9.02, 12.35], [2.88, 3.01, 12.35], [2.88, 9.02, 12.35], [0.96, 1.05, 12.35], [4.79, 10.98, 12.35], [4.79, 7.07, 12.35], [0.96, 4.96, 12.35], [5.75, 0.0, 14.01], [5.75, 6.01, 14.01], [3.84, 3.01, 14.01], [1.92, 9.02, 14.01], [5.75, 3.01, 14.01], [5.75, 9.02, 14.01], [3.84, 1.05, 14.01], [1.92, 10.98, 14.01], [1.92, 7.07, 14.01], [3.84, 4.96, 14.01], [2.88, 0.0, 15.67], [2.88, 6.01, 15.67], [0.96, 3.01, 15.67], [4.79, 9.02, 15.67], [2.88, 3.01, 15.67], [2.88, 9.02, 15.67], [0.96, 1.05, 15.67], [4.79, 10.98, 15.67], [4.79, 7.07, 15.67], [0.96, 4.96, 15.67], [5.75, 0.0, 17.33], [5.75, 6.01, 17.33], [3.84, 3.01, 17.33], [1.92, 9.02, 17.33], [5.75, 3.01, 17.33], [5.75, 9.02, 17.33], [3.84, 1.05, 17.33], [1.92, 10.98, 17.33], [1.92, 7.07, 17.33], [3.84, 4.96, 17.33], [2.88, 0.0, 18.99], [2.88, 6.01, 18.99], [0.96, 3.01, 18.99], [4.79, 9.02, 18.99], [2.88, 3.01, 18.99], [2.88, 9.02, 18.99], [0.96, 1.05, 18.99], [4.79, 10.98, 18.99], [4.79, 7.07, 18.99], [0.96, 4.96, 18.99], [5.75, 0.02, 20.63], [0.01, 6.01, 20.65], [3.85, 3.01, 20.62], [1.91, 9.05, 20.62], [0.02, 2.97, 20.66], [5.76, 9.03, 20.63], [3.84, 1.06, 20.63], [1.91, 11.0, 20.68], [1.91, 7.07, 20.64], [3.84, 4.96, 20.68], [2.86, 0.12, 22.38], [2.87, 6.09, 22.35], [0.96, 2.97, 22.32], [4.8, 9.0, 22.26], [2.84, 2.86, 22.23], [2.92, 8.99, 22.21], [0.91, 0.94, 22.39], [4.66, 11.03, 22.22], [4.84, 7.06, 22.34], [1.0, 4.96, 22.29], [5.74, 11.65, 23.89], [0.01, 5.91, 23.94], [3.83, 3.04, 23.85], [2.01, 9.05, 23.85], [5.7, 3.01, 23.86], [0.15, 9.35, 23.74], [3.52, 1.24, 24.3], [2.33, 10.89, 24.21], [1.94, 7.15, 23.96], [3.75, 4.91, 23.91], [1.25, 5.51, 37.53], [5.28, 4.9, 35.66], [3.55, 4.31, 33.74], [5.28, 4.91, 31.82], [3.55, 4.3, 29.89], [5.28, 4.89, 27.98], [3.54, 4.37, 26.03], [2.4, 7.91, 37.53], [0.68, 7.31, 35.66], [4.7, 6.71, 33.74], [0.68, 7.31, 31.82], [4.71, 6.72, 29.9], [0.68, 7.34, 27.98], [4.7, 6.73, 26.22], [4.71, 6.71, 37.53], [2.98, 6.11, 35.66], [1.25, 5.51, 33.74], [2.98, 6.11, 31.82], [1.24, 5.5, 29.9], [2.98, 6.1, 28.06], [1.25, 5.48, 26.22], [1.25, 11.52, 37.53], [5.28, 10.92, 35.66], [3.55, 10.32, 33.74], [5.28, 10.92, 31.82], [3.55, 10.33, 29.87], [5.27, 10.93, 27.92], [3.56, 10.28, 26.0], [3.56, 10.32, 37.53], [1.83, 9.72, 35.66], [0.1, 9.12, 33.74], [1.83, 9.72, 31.82], [0.1, 9.13, 29.88], [1.81, 9.69, 27.95], [0.07, 9.08, 26.0], [0.1, 9.11, 37.53], [4.13, 8.51, 35.66], [2.4, 7.92, 33.74], [4.13, 8.52, 31.82], [2.4, 7.93, 29.89], [4.11, 8.54, 27.94], [2.42, 7.86, 26.01], [2.4, 1.9, 37.53], [0.68, 1.3, 35.66], [4.7, 0.7, 33.74], [0.68, 1.3, 31.82], [4.71, 0.7, 29.87], [0.67, 1.29, 27.91], [4.69, 0.68, 26.03], [4.71, 0.7, 37.53], [2.98, 0.09, 35.66], [1.25, 11.52, 33.74], [2.98, 0.1, 31.82], [1.25, 11.52, 29.87], [2.99, 0.1, 28.0], [1.3, 11.55, 26.1], [3.56, 4.3, 37.53], [1.83, 3.7, 35.66], [0.1, 3.1, 33.74], [1.83, 3.71, 31.82], [0.1, 3.09, 29.88], [1.84, 3.67, 27.94], [0.14, 3.12, 25.98], [0.1, 3.1, 37.53], [4.13, 2.5, 35.66], [2.4, 1.9, 33.74], [4.13, 2.5, 31.82], [2.41, 1.9, 29.87], [4.15, 2.53, 27.94], [2.39, 1.93, 26.01]], "largest_force_eV_per_A": 0.034}, "notes_on_the_results": {"warnings": ["The Fermi level has reached r²SCAN's own conduction band, whose carriers hold it back, so the barriers are less sure. The edges are read just behind the relaxed atoms."]}, "run_times": ["structure search with the learned potential PET-MAD and D3 (180 atoms): 588 s on 16 vCPUs (AMD EPYC).", "r²SCAN+rVV10 potentials and edges of a bulk crystal in our DFT code (10 atoms): 6 s on 16 vCPUs (AMD EPYC).", "HSE06 band edges of a bulk crystal in our DFT code (10 atoms): 8 s on 16 vCPUs (AMD EPYC).", "r²SCAN+rVV10 relaxation of a slab in our DFT code, 3 runs (70 to 180 atoms): 63 to 796 s each on 16 vCPUs (AMD EPYC).", "r²SCAN+rVV10 single point of a slab in our DFT code (180 atoms): 255 s on 60 vCPUs (Intel Xeon).", "r²SCAN+rVV10 single point of a slab in our DFT code, 2 runs (70 to 110 atoms): 128 to 168 s each on 16 vCPUs (AMD EPYC, Intel Xeon)."]}